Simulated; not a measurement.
{"material": "Pnma YF₃(101) on P2₁/c La₂SiO₅(100)", "family": "junctions of semiconductors and insulators", "design": {"substrate": "La2SiO5", "film": "YF3", "fit": 1}, "method": "One abrupt interface between two stoichiometric slabs in vacuum, at 0 K, with the film strained to the substrate. Indices are on the axes of each space group's standard setting. Each crystal was relaxed beforehand in r²SCAN+rVV10 in VASP. The learned potential PET-MAD ranked its faces and endings, and with D3 chose the arrangement, and but for magnetic metals and some other magnets set the film's thinning and inner displacements and each slab's far face, which DFT holds as they are. r²SCAN+rVV10 in our DFT code (PAW, 480 eV, dipole correction) relaxed up to 6 Å on each side of the interface, and the same atoms of each slab alone, for up to three pairs of endings. The values are those of the pair with the highest work of separation less the cost of its two cuts, which is the potential's less what the bare slabs gain in DFT. Band edges are those of the unstrained bulk crystals in HSE06, plus any spin–orbit shift from r²SCAN in VASP, lined up by the atoms' potentials in each slab's middle, and followed to the interface along any field there.", "check_against_measurements": {"summary": "The valence offsets were compared with published measurements on 103 pairs, whatever face was measured, and the conduction offsets on 40, many of them derived from measured gaps. They were 0.91 and 0.93 eV off (root mean square). Half of the valence offsets were within 0.38 eV, but 19 missed by over 1 eV, and the worst by 3.9 eV. Sorted afterwards, those with a face that is said to be made neutral by a partly filled plane, or with a warning of a field, did no better than predicting no change, and those with a gap of over 6 eV were about 1.2 eV off. The work and the dipole are unchecked. About a fifth of the library was added after this comparison: most of its magnets, ordered alloys and semimetals, every crystal of over 24 atoms, and those with Pr, Nd or a noble gas.", "properties": {"valence offset": {"bar": "missed, with a mean error in a change of 0.92 eV, against a bar of 0.35 and 1.76 for predicting no change", "least_change_taken_as_resolved": "0.95 eV"}, "conduction offset": {"bar": "missed, with a mean error in a change of 0.70 eV, against a bar of 0.35 and 1.42 for predicting no change", "least_change_taken_as_resolved": "0.95 eV"}}}, "warnings": ["Only those faces of La₂SiO₅ that have small cells were tried, so it may have one of lower energy.", "Nothing tests how far the two crystals would react in time, or whether this interface could be grown. Other faces, endings or oxygen contents can give very different values."], "caution": "Some of these results are doubtful; see the notes after them.", "substrate": {"formula": "La2SiO5", "space_group": "P2_1/c", "lattice_lengths_A": [9.279, 7.502, 7.012], "face": "(100)", "cells_in_the_ending": 1, "outer_planes_before_relaxing": "La₂O₂, O₂ at 0.4 Å, Si₂O₂ at 1.0 Å, O₄ at 2.6 Å", "on_the_relaxed_bare_face": "each element's outermost atom lies at a depth of 0.0 Å for O, 0.1 Å for La and 0.6 Å for Si", "hse06_gap_eV": 6.24, "r2scan_rvv10_gap_without_spin_orbit_coupling_eV": 5.07, "spin_orbit_coupling_included": true, "bare_ionisation_energy_eV": 6.05, "bare_electron_affinity_eV": -0.2}, "film": {"formula": "YF3", "space_group": "Pnma", "lattice_lengths_A": [6.37, 6.835, 4.34], "face": "(101)", "cells_in_the_ending": 1, "outer_planes_before_relaxing": "F, F at 0.6 Å, F₂ at 1.0 Å, Y at 1.3 Å (the cut goes through a plane of F₂, and leaves it partly filled, with F)", "on_the_relaxed_bare_face": "each element's outermost atom lies at a depth of 0.0 Å for F and 1.3 Å for Y", "note": "The lattice lengths are the unstrained crystal's, and the bare levels the strained film's.", "hse06_gap_eV": 10.31, "r2scan_rvv10_gap_without_spin_orbit_coupling_eV": 8.72, "spin_orbit_coupling_included": true, "bare_ionisation_energy_eV": 11.01, "bare_electron_affinity_eV": 0.69}, "fit": "1 cell of YF₃(101) on 1 of La₂SiO₅(100), with [010] along [001], in 52.6 Å² and 192 atoms; the film is strained by +2.6% and −2.7% in the plane and +0.4% along its normal", "values": {"valence_offset_eV": -3.31, "conduction_offset_eV": 0.76, "work_of_separation_J_per_m2": 1.14, "shortest_distance_across_A": 2.23, "interface_dipole_eV": 1.65, "alignment": "straddling (type I), with the lower conduction edge in La₂SiO₅ and the higher valence edge in La₂SiO₅"}, "standard_errors": {}, "definitions": {"valence_offset_eV": "The film's valence edge less the substrate's.", "conduction_offset_eV": "The film's conduction edge less the substrate's.", "work_of_separation_J_per_m2": "The energy to part the interface into two relaxed slabs, with the film still strained.", "shortest_distance_across_A": "The shortest distance between an atom of the substrate and one of the film.", "interface_dipole_eV": "How far joining raises the film's levels against the substrate's, from where a common vacuum level puts them."}, "search": ["the learned potential PET-MAD, with D3's dispersion, relaxed 32 placings, and has a work of separation of 1.17 J/m² for this one", "La₂SiO₅ ends, before relaxing and in one cell of its face, in La₂O₂, O₂ at 0.4 Å, Si₂O₂ at 1.0 Å, O₄ at 2.6 Å", "YF₃ ends, before relaxing and in one cell of its face, in F, F at 0.6 Å, F₂ at 1.0 Å, Y at 1.3 Å (the cut goes through a plane of F₂, and leaves it partly filled, with F)"], "other_endings": [], "bonding": "shortest distance across 2.23 Å (Y–O, the film's atom first); contacts within 1.17 times their covalent radii and 0.7 Å of both atoms' shortest: Y–O 3.8 per nm² at 2.23–2.28 Å, F–La 7.6 per nm² at 2.52–2.60 Å", "structure": {"cell_A": [[7.012, 0.0, 0.0], [0.0, 7.502, 0.0], [0.0, 0.0, 61.44]], "symbols": "O O La La O O Si Si O O O O O O La La La La O O O O O O Si Si O O La La O O O O La La O O Si Si O O O O O O La La La La O O O O O O Si Si O O La La O O O O La La O O Si Si O O O O O O La La La La O O O O O O Si Si O O La La O O F F F F Y Y F F F F Y Y F F F F F F F F Y Y F F F F Y Y F F F F F F F F Y Y F F F F Y Y F F F F F F F F Y Y F F F F Y Y F F F F F F F F Y Y F F F F Y Y F F F F F F F F Y Y F F F F Y Y F F F F", "substrate_atoms": 96, "positions_from_the_learned_potential_A": [[3.19, 2.06, 7.0], [6.69, 1.68, 7.01], [3.08, 4.42, 6.98], [6.58, 6.83, 6.97], [5.38, 4.18, 6.96], [1.88, 7.06, 6.96], [3.0, 0.57, 7.59], [6.5, 3.17, 7.59], [0.81, 4.18, 7.62], [4.32, 7.07, 7.62], [2.75, 0.82, 9.23], [6.26, 2.93, 9.24], [3.13, 4.63, 9.23], [6.64, 6.61, 9.23], [0.79, 4.69, 10.11], [4.3, 6.56, 10.11], [4.02, 2.74, 10.36], [0.52, 1.01, 10.35], [1.76, 2.82, 11.24], [5.26, 0.93, 11.24], [2.02, 6.49, 11.31], [5.53, 4.76, 11.31], [4.12, 3.22, 12.82], [0.61, 0.53, 12.82], [1.83, 6.92, 12.87], [5.33, 4.34, 12.87], [6.6, 3.47, 13.45], [3.09, 0.28, 13.45], [1.92, 2.6, 13.67], [5.43, 1.15, 13.67], [1.59, 5.65, 13.83], [5.09, 5.61, 13.83], [0.29, 1.86, 15.46], [3.79, 1.89, 15.46], [6.96, 4.91, 15.62], [3.46, 6.35, 15.62], [2.29, 4.03, 15.83], [5.79, 7.22, 15.83], [0.05, 0.58, 16.41], [3.55, 3.17, 16.41], [4.77, 4.28, 16.46], [1.26, 6.97, 16.46], [6.86, 0.99, 17.99], [3.36, 2.76, 17.99], [0.12, 4.7, 18.04], [3.62, 6.55, 18.04], [4.86, 4.69, 18.94], [1.36, 6.57, 18.94], [1.06, 2.82, 19.14], [4.57, 0.94, 19.14], [5.81, 2.8, 20.03], [2.3, 0.95, 20.03], [6.07, 6.51, 20.09], [2.57, 4.74, 20.09], [1.16, 3.22, 21.61], [4.66, 0.53, 21.61], [5.88, 6.92, 21.67], [2.37, 4.34, 21.67], [3.64, 3.47, 22.24], [0.13, 0.28, 22.24], [5.97, 2.6, 22.46], [2.47, 1.15, 22.46], [5.64, 5.65, 22.62], [2.13, 5.61, 22.62], [4.34, 1.86, 24.25], [0.83, 1.89, 24.25], [4.0, 4.91, 24.41], [0.5, 6.35, 24.41], [6.34, 4.03, 24.63], [2.83, 7.22, 24.63], [4.1, 0.58, 25.21], [0.59, 3.17, 25.21], [1.8, 4.28, 25.26], [5.31, 6.97, 25.26], [3.94, 1.01, 26.78], [0.38, 2.75, 26.76], [4.2, 4.71, 26.85], [0.6, 6.54, 26.8], [1.81, 4.65, 27.7], [5.37, 6.6, 27.82], [5.15, 2.84, 28.01], [1.69, 0.89, 27.9], [2.86, 2.84, 28.8], [6.62, 1.02, 28.78], [2.76, 6.35, 28.9], [6.57, 4.82, 29.04], [5.26, 3.17, 30.5], [1.94, 0.57, 30.66], [3.12, 6.94, 30.4], [6.43, 4.35, 30.63], [0.72, 3.46, 31.05], [4.48, 0.25, 30.0], [2.94, 2.91, 31.12], [6.52, 0.92, 31.07], [3.23, 5.75, 31.49], [6.09, 5.62, 31.59], [0.97, 0.39, 54.48], [0.98, 4.03, 54.01], [3.1, 5.71, 53.73], [5.86, 5.71, 53.73], [0.97, 2.08, 53.12], [0.97, 6.07, 53.06], [3.22, 2.68, 52.96], [5.74, 2.69, 52.95], [2.37, 0.4, 52.36], [6.59, 0.4, 52.36], [4.48, 4.64, 52.42], [4.48, 1.14, 51.78], [2.26, 4.79, 51.55], [6.7, 4.79, 51.55], [4.48, 6.48, 51.16], [0.98, 2.46, 50.94], [4.48, 3.13, 50.61], [0.97, 6.69, 50.29], [3.19, 0.85, 49.94], [5.76, 0.85, 49.94], [0.97, 4.58, 49.67], [0.97, 1.07, 49.14], [3.19, 5.15, 49.12], [5.77, 5.15, 49.12], [2.28, 2.88, 48.75], [6.68, 2.88, 48.75], [4.48, 6.96, 48.68], [4.48, 3.48, 48.23], [2.27, 7.2, 47.9], [6.68, 7.21, 47.89], [4.47, 1.35, 47.51], [0.97, 4.9, 47.35], [4.48, 5.51, 46.9], [0.97, 1.56, 46.75], [3.17, 3.2, 46.36], [5.78, 3.21, 46.36], [0.97, 6.93, 46.01], [0.97, 3.46, 45.57], [3.17, 0.03, 45.5], [5.78, 0.03, 45.5], [2.28, 5.26, 45.15], [6.68, 5.26, 45.15], [4.48, 1.83, 45.08], [4.48, 5.86, 44.63], [2.27, 2.08, 44.29], [6.68, 2.08, 44.29], [4.47, 3.73, 43.91], [0.97, 7.28, 43.75], [4.48, 0.39, 43.3], [0.97, 3.94, 43.15], [3.17, 5.58, 42.76], [5.78, 5.58, 42.76], [0.97, 1.81, 42.41], [0.97, 5.83, 41.97], [3.17, 2.4, 41.9], [5.78, 2.4, 41.9], [2.28, 0.14, 41.55], [6.68, 0.14, 41.55], [4.48, 4.21, 41.48], [4.48, 0.74, 41.03], [2.27, 4.46, 40.69], [6.68, 4.46, 40.69], [4.47, 6.1, 40.3], [0.97, 2.15, 40.15], [4.48, 2.76, 39.7], [0.97, 6.32, 39.55], [3.17, 0.46, 39.16], [5.78, 0.46, 39.16], [0.97, 4.18, 38.81], [0.97, 0.71, 38.42], [3.15, 4.82, 38.3], [5.8, 4.81, 38.29], [2.27, 2.52, 37.94], [6.69, 2.52, 37.93], [4.48, 6.61, 37.85], [4.47, 3.19, 37.46], [2.28, 6.9, 37.05], [6.68, 6.9, 37.03], [4.47, 1.02, 36.67], [0.99, 4.59, 36.5], [4.47, 5.25, 36.08], [0.98, 1.19, 35.76], [3.11, 2.94, 35.6], [5.8, 2.92, 35.61], [1.01, 6.51, 35.23], [0.93, 3.13, 34.73], [3.12, 7.22, 34.5], [5.93, 7.27, 34.44], [2.19, 4.93, 34.08], [6.68, 4.94, 34.23], [4.45, 1.6, 34.4], [4.56, 5.71, 33.31], [2.28, 2.01, 33.36], [6.57, 2.02, 33.35], [4.37, 3.52, 33.16], [4.49, 0.57, 32.49]], "relaxed_positions_A": [[3.19, 2.06, 7.0], [6.69, 1.68, 7.01], [3.08, 4.42, 6.98], [6.58, 6.83, 6.97], [5.38, 4.18, 6.96], [1.88, 7.06, 6.96], [3.0, 0.57, 7.59], [6.5, 3.17, 7.59], [0.81, 4.18, 7.62], [4.32, 7.07, 7.62], [2.75, 0.82, 9.23], [6.26, 2.93, 9.24], [3.13, 4.63, 9.23], [6.64, 6.61, 9.23], [0.79, 4.69, 10.11], [4.3, 6.56, 10.11], [4.02, 2.74, 10.36], [0.52, 1.01, 10.35], [1.76, 2.82, 11.24], [5.26, 0.93, 11.24], [2.02, 6.49, 11.31], [5.53, 4.76, 11.31], [4.12, 3.22, 12.82], [0.61, 0.53, 12.82], [1.83, 6.92, 12.87], [5.33, 4.34, 12.87], [6.6, 3.47, 13.45], [3.09, 0.28, 13.45], [1.92, 2.6, 13.67], [5.43, 1.15, 13.67], [1.59, 5.65, 13.83], [5.09, 5.61, 13.83], [0.29, 1.86, 15.46], [3.79, 1.89, 15.46], [6.96, 4.91, 15.62], [3.46, 6.35, 15.62], [2.29, 4.03, 15.83], [5.79, 7.22, 15.83], [0.05, 0.58, 16.41], [3.55, 3.17, 16.41], [4.77, 4.28, 16.46], [1.26, 6.97, 16.46], [6.86, 0.99, 17.99], [3.36, 2.76, 17.99], [0.12, 4.7, 18.04], [3.62, 6.55, 18.04], [4.86, 4.69, 18.94], [1.36, 6.57, 18.94], [1.06, 2.82, 19.14], [4.57, 0.94, 19.14], [5.81, 2.8, 20.03], [2.3, 0.95, 20.03], [6.07, 6.51, 20.09], [2.57, 4.74, 20.09], [1.16, 3.22, 21.61], [4.66, 0.53, 21.61], [5.88, 6.92, 21.67], [2.37, 4.34, 21.67], [3.64, 3.47, 22.24], [0.13, 0.28, 22.24], [5.97, 2.6, 22.46], [2.47, 1.15, 22.46], [5.64, 5.65, 22.62], [2.13, 5.61, 22.62], [4.34, 1.86, 24.25], [0.83, 1.89, 24.25], [4.0, 4.91, 24.41], [0.5, 6.35, 24.41], [6.34, 4.03, 24.63], [2.83, 7.22, 24.63], [4.1, 0.58, 25.21], [0.59, 3.17, 25.21], [1.8, 4.28, 25.26], [5.31, 6.97, 25.26], [3.95, 1.01, 26.79], [0.38, 2.75, 26.77], [4.21, 4.71, 26.89], [0.6, 6.55, 26.83], [1.81, 4.65, 27.7], [5.37, 6.6, 27.81], [5.15, 2.85, 28.01], [1.7, 0.89, 27.89], [2.86, 2.84, 28.82], [6.62, 1.03, 28.8], [2.76, 6.35, 28.91], [6.58, 4.83, 29.07], [5.27, 3.18, 30.53], [1.94, 0.56, 30.7], [3.11, 6.94, 30.41], [6.44, 4.36, 30.65], [0.72, 3.47, 31.11], [4.48, 0.25, 30.03], [2.94, 2.89, 31.13], [6.52, 0.92, 31.07], [3.24, 5.74, 31.5], [6.1, 5.63, 31.62], [0.97, 0.39, 54.49], [0.97, 4.03, 54.01], [3.1, 5.71, 53.73], [5.86, 5.71, 53.73], [0.97, 2.08, 53.13], [0.97, 6.07, 53.06], [3.21, 2.68, 52.96], [5.74, 2.69, 52.96], [2.37, 0.4, 52.36], [6.58, 0.4, 52.36], [4.48, 4.64, 52.42], [4.48, 1.14, 51.78], [2.26, 4.79, 51.55], [6.7, 4.79, 51.55], [4.48, 6.48, 51.17], [0.97, 2.46, 50.95], [4.48, 3.13, 50.61], [0.97, 6.69, 50.29], [3.19, 0.85, 49.94], [5.76, 0.85, 49.94], [0.97, 4.58, 49.67], [0.97, 1.07, 49.15], [3.18, 5.15, 49.13], [5.77, 5.15, 49.12], [2.28, 2.88, 48.75], [6.68, 2.88, 48.75], [4.48, 6.96, 48.68], [4.48, 3.48, 48.24], [2.27, 7.2, 47.9], [6.68, 7.21, 47.9], [4.47, 1.35, 47.51], [0.97, 4.9, 47.35], [4.47, 5.51, 46.9], [0.97, 1.56, 46.75], [3.17, 3.2, 46.36], [5.78, 3.21, 46.36], [0.97, 6.93, 46.02], [0.97, 3.46, 45.57], [3.17, 0.03, 45.51], [5.78, 0.03, 45.51], [2.28, 5.26, 45.15], [6.68, 5.26, 45.15], [4.48, 1.83, 45.08], [4.48, 5.86, 44.64], [2.27, 2.08, 44.3], [6.68, 2.08, 44.3], [4.47, 3.73, 43.91], [0.97, 7.28, 43.75], [4.47, 0.39, 43.3], [0.97, 3.94, 43.15], [3.17, 5.58, 42.76], [5.78, 5.58, 42.76], [0.97, 1.81, 42.42], [0.97, 5.83, 41.97], [3.17, 2.4, 41.91], [5.78, 2.4, 41.9], [2.28, 0.14, 41.55], [6.68, 0.14, 41.55], [4.48, 4.21, 41.48], [4.48, 0.74, 41.04], [2.27, 4.46, 40.7], [6.68, 4.46, 40.7], [4.47, 6.1, 40.31], [0.97, 2.16, 40.15], [4.47, 2.76, 39.7], [0.97, 6.32, 39.55], [3.17, 0.46, 39.16], [5.78, 0.46, 39.16], [0.97, 4.18, 38.82], [0.97, 0.72, 38.38], [3.15, 4.82, 38.32], [5.8, 4.82, 38.31], [2.27, 2.53, 37.96], [6.69, 2.53, 37.95], [4.48, 6.61, 37.85], [4.47, 3.21, 37.44], [2.28, 6.88, 37.07], [6.68, 6.89, 37.05], [4.47, 1.02, 36.69], [0.99, 4.58, 36.52], [4.47, 5.22, 36.13], [0.98, 1.19, 35.82], [3.12, 2.93, 35.62], [5.8, 2.91, 35.63], [1.0, 6.51, 35.24], [0.94, 3.12, 34.73], [3.13, 7.22, 34.53], [5.92, 7.26, 34.49], [2.19, 4.92, 34.11], [6.68, 4.93, 34.25], [4.46, 1.6, 34.42], [4.56, 5.71, 33.29], [2.3, 1.99, 33.39], [6.57, 2.0, 33.39], [4.38, 3.52, 33.19], [4.5, 0.54, 32.53]], "largest_force_eV_per_A": 0.061}, "notes_on_the_results": {"warnings": ["YF₃'s bare levels, and so the dipole, are those of its partly filled plane, and may be far from a real surface's. So may the line-up, where the crystals hardly bond."]}, "run_times": ["structure search with the learned potential PET-MAD and D3 (192 atoms): 565 s on 16 vCPUs (AMD EPYC).", "r²SCAN+rVV10 potentials and edges of a bulk crystal in our DFT code, 2 runs (16 to 32 atoms): 5 to 19 s each on 16 vCPUs (AMD EPYC, Intel Xeon).", "HSE06 band edges of a bulk crystal in our DFT code (32 atoms): 12 s on 60 vCPUs (AMD EPYC).", "HSE06 band edges of a bulk crystal in our DFT code (16 atoms): 9 s on 16 vCPUs (Intel Xeon).", "r²SCAN+rVV10 relaxation of a slab in our DFT code, 3 runs (96 to 192 atoms): 53 to 1,293 s each on 16 vCPUs (AMD EPYC, Intel Xeon).", "r²SCAN+rVV10 single point of a slab in our DFT code, 3 runs (96 to 192 atoms): 63 to 277 s each on 16 vCPUs (AMD EPYC, Intel Xeon)."]}